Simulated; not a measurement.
{"series": "Adsorption of SiCl4 on the hydroxylated (100) faces of Si and Ge", "what_changes": "the share of Ge", "about": "These values are gathered from the members' own records, and the series may have further members that aren't given here. A pair of members is compared in the methods that have both. The methods disagree on it if two put it in opposite orders, each by more than any stated margin, and it's otherwise too close to tell if one is within that margin. Signs are counted likewise. A percentage is null where the mean size is within the margin. Agreement between methods doesn't show that they're right.", "quantities": [{"quantity": "adsorption energy, in eV", "methods_and_checks": ["Plane-wave PAW DFT, with one adsorbate in a periodic slab's cell. A learned potential proposed the poses, r²SCAN+rVV10 relaxed the best, and the other functionals took its lowest structure, which they relaxed again on metals and left as it was elsewhere, so another form may be lower in them. Each value is for the lowest structure found in which the adsorbate stays whole, counted from the clean slab and the free adsorbate, and is negative for binding. A member that reacted in every start, or in effect in its lowest structure, is missing. Reactions weren't searched for and no barrier was calculated, so a member with no remark on a lower product may be only metastable too. Members can also differ in their cell, as each one's coverage shows, and unlike surfaces in their slab's thickness and in how fully they're ended."], "members": [{"member": "Si(100)-(2×1), with one OH and one H on each dimer, and every OH on the same side of the row", "note": "0.8 per nm²; no bond to the surface; counted from a metastable form of the clean slab; its class is unchecked against measurements", "r²SCAN+rVV10": -0.36, "rev-vdW-DF2": -0.34, "RPBE-D3": -0.35, "HSE06-D3": -0.46, "ωB97M-V": -0.42}, {"member": "Si₀.₅Ge₀.₅(100), with OH on each dimer's Si and H on its Ge, on alternate sides of the row", "note": "0.8 per nm²; hydrogen-bonded; its class is unchecked against measurements", "r²SCAN+rVV10": -0.36, "rev-vdW-DF2": -0.33, "RPBE-D3": -0.37, "HSE06-D3": -0.46, "ωB97M-V": -0.4}, {"member": "Ge(100)-(2×1), with one OH and one H on each dimer, and every OH on the same side of the row", "note": "0.8 per nm²; Si bonded to the surface's O at 1.72 Å, hydrogen-bonded; the search also met a lower product of a reaction, at -1.51 eV in r²SCAN+rVV10; its class is unchecked against measurements", "r²SCAN+rVV10": -0.51, "rev-vdW-DF2": -0.49, "RPBE-D3": -0.21, "HSE06-D3": -0.6, "ωB97M-V": -0.59}], "agreement": {"margin": 0.05, "all methods": {"on_each_member's_sign": {"agree": 3, "disagree": 0}, "on_each_pair's_order": {"agree": 0, "disagree": 2, "too_close_to_tell": 1}}, "rev-vdW-DF2 against r²SCAN+rVV10": {"on_each_member's_sign": {"agree": 3, "disagree": 0}, "on_each_pair's_order": {"agree": 2, "disagree": 0, "too_close_to_tell": 1}, "mean_difference": 0.0233, "mean_absolute_difference_as_percent_of_the_mean_size": 5.7, "mean_absolute_difference_in_changes_between_members_as_percent_of_their_mean_size": 6.7}, "RPBE-D3 against r²SCAN+rVV10": {"on_each_member's_sign": {"agree": 3, "disagree": 0}, "on_each_pair's_order": {"agree": 0, "disagree": 2, "too_close_to_tell": 1}, "mean_difference": 0.1, "mean_absolute_difference_as_percent_of_the_mean_size": 26.0, "mean_absolute_difference_in_changes_between_members_as_percent_of_their_mean_size": 206.7}, "HSE06-D3 against r²SCAN+rVV10": {"on_each_member's_sign": {"agree": 3, "disagree": 0}, "on_each_pair's_order": {"agree": 2, "disagree": 0, "too_close_to_tell": 1}, "mean_difference": -0.0967, "mean_absolute_difference_as_percent_of_the_mean_size": 23.6, "mean_absolute_difference_in_changes_between_members_as_percent_of_their_mean_size": 6.7}, "ωB97M-V against r²SCAN+rVV10": {"on_each_member's_sign": {"agree": 3, "disagree": 0}, "on_each_pair's_order": {"agree": 2, "disagree": 0, "too_close_to_tell": 1}, "mean_difference": -0.06, "mean_absolute_difference_as_percent_of_the_mean_size": 14.6, "mean_absolute_difference_in_changes_between_members_as_percent_of_their_mean_size": 26.7}}}]}